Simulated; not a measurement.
{"material": "F-43m YNiSb(100) on Pm-3m Mg₃NF₃(100)", "family": "junctions of semiconductors and insulators", "design": {"substrate": "Mg3NF3", "film": "YNiSb", "fit": 1}, "method": "One abrupt interface between two stoichiometric slabs in vacuum, at 0 K, with the film strained to the substrate. Indices are on the axes of each space group's standard setting. Each crystal was relaxed beforehand in r²SCAN+rVV10 in VASP. The learned potential PET-MAD ranked its faces and endings, and with D3 chose the arrangement, and but for magnetic metals and some other magnets set the film's thinning and inner displacements and each slab's far face, which DFT holds as they are. r²SCAN+rVV10 in our DFT code (PAW, 480 eV, dipole correction) relaxed up to 6 Å on each side of the interface, and the same atoms of each slab alone, for up to three pairs of endings. The values are those of the pair with the highest work of separation less the cost of its two cuts, which is the potential's less what the bare slabs gain in DFT. Band edges are those of the unstrained bulk crystals in HSE06, plus any spin–orbit shift from r²SCAN in VASP, lined up by the atoms' potentials in each slab's middle, and followed to the interface along any field there.", "check_against_measurements": {"summary": "The valence offsets were compared with published measurements on 103 pairs, whatever face was measured, and the conduction offsets on 40, many of them derived from measured gaps. They were 0.91 and 0.93 eV off (root mean square). Half of the valence offsets were within 0.38 eV, but 19 missed by over 1 eV, and the worst by 3.9 eV. Sorted afterwards, those with a face that is said to be made neutral by a partly filled plane, or with a warning of a field, did no better than predicting no change, and those with a gap of over 6 eV were about 1.2 eV off. The work and the dipole are unchecked. About a fifth of the library was added after this comparison: most of its magnets, ordered alloys and semimetals, every crystal of over 24 atoms, and those with Pr, Nd or a noble gas.", "properties": {"valence offset": {"bar": "missed, with a mean error in a change of 0.92 eV, against a bar of 0.35 and 1.76 for predicting no change", "least_change_taken_as_resolved": "0.95 eV"}, "conduction offset": {"bar": "missed, with a mean error in a change of 0.70 eV, against a bar of 0.35 and 1.42 for predicting no change", "least_change_taken_as_resolved": "0.95 eV"}}}, "known_limit": "Our DFT code often warns that a k-mesh, which is shifted off Γ, lacks the crystal's symmetry. For 107 bulk crystals with that warning, the HSE06 gaps were within 0.1 eV of VASP's. Its effect on the slabs is untested.", "warnings": ["Nothing tests how far the two crystals would react in time, or whether this interface could be grown. Other faces, endings or oxygen contents can give very different values."], "caution": "Some of these results are doubtful; see the notes after them.", "substrate": {"formula": "Mg3NF3", "space_group": "Pm-3m", "lattice_lengths_A": [4.181, 4.181, 4.181], "face": "(100)", "cells_in_the_ending": 1, "outer_planes_before_relaxing": "Mg₂NF, MgF₂ at 2.1 Å", "on_the_relaxed_bare_face": "each element's outermost atom lies at a depth of 0.0 Å for F, 0.2 Å for Mg and 0.2 Å for N", "hse06_gap_eV": 5.48, "r2scan_rvv10_gap_without_spin_orbit_coupling_eV": 4.52, "spin_orbit_coupling_included": false, "bare_ionisation_energy_eV": 6.04, "bare_electron_affinity_eV": 0.56}, "film": {"formula": "YNiSb", "space_group": "F-43m", "lattice_lengths_A": [6.312, 6.312, 6.312], "face": "(100)", "cells_in_the_ending": 2, "outer_planes_before_relaxing": "Ni, Y₂Sb₂ at 1.6 Å", "on_the_relaxed_bare_face": "each element's outermost atom lies at a depth of 0.0 Å for Ni, 0.8 Å for Sb and 0.9 Å for Y", "note": "The lattice lengths are the unstrained crystal's, and the bare levels the strained film's.", "hse06_gap_eV": 0.4, "r2scan_rvv10_gap_without_spin_orbit_coupling_eV": 0.4, "spin_orbit_coupling_included": true, "bare_ionisation_energy_eV": 4.0, "bare_electron_affinity_eV": 3.6}, "fit": "4 cells of YNiSb(100) on 5 of Mg₃NF₃(100), with [01-1] along [012], in 87.4 Å² and 259 atoms; the film is strained by +4.7% and +4.7% in the plane and −1.8% along its normal", "values": {"valence_offset_eV": 3.22, "conduction_offset_eV": -1.87, "work_of_separation_J_per_m2": 0.99, "shortest_distance_across_A": 1.9, "interface_dipole_eV": 1.18, "alignment": "straddling (type I), with the lower conduction edge in YNiSb and the higher valence edge in YNiSb"}, "standard_errors": {}, "definitions": {"valence_offset_eV": "The film's valence edge less the substrate's.", "conduction_offset_eV": "The film's conduction edge less the substrate's.", "work_of_separation_J_per_m2": "The energy to part the interface into two relaxed slabs, with the film still strained.", "shortest_distance_across_A": "The shortest distance between an atom of the substrate and one of the film.", "interface_dipole_eV": "How far joining raises the film's levels against the substrate's, from where a common vacuum level puts them."}, "search": ["the learned potential PET-MAD, with D3's dispersion, relaxed 32 placings of 2 pairs of endings, and has a work of separation of 1.02 J/m² for this one", "Mg₃NF₃ ends, before relaxing and in one cell of its face, in Mg₂NF, MgF₂ at 2.1 Å", "YNiSb(100) is made neutral by a partly filled outer plane, and ends, before relaxing and in 2 cells of its face, in Ni, Y₂Sb₂ at 1.6 Å"], "other_endings": ["in the same DFT with Mg₃NF₃ ending in MgF₂, Mg₂NF at 2.1 Å, which ranks 0.37 J/m² behind: valence offset +2.86 eV, conduction offset −2.22 eV, dipole +1.53 eV and work of separation 0.62 J/m², with a bare ionisation energy of 5.32 eV for Mg₃NF₃ and Ni–F nearest across (its joined cell's furthest atom, of F, moved 0.88 Å; less sure, for the start of a reaction or of mixing)"], "bonding": "shortest distance across 1.90 Å (Ni–N, the film's atom first); contacts within 1.17 times their covalent radii and 0.7 Å of both atoms' shortest: Ni–N 1.1 per nm² at 1.90 Å, Y–N 2.3 per nm² at 2.55–2.78 Å, Sb–Mg 4.6 per nm² at 3.02–3.16 Å, Y–Mg 3.4 per nm² at 3.36–3.50 Å", "structure": {"cell_A": [[4.181, 8.362, 0.0], [-8.362, 4.181, 0.0], [0.0, 0.0, 56.0]], "symbols": "Mg F F Mg Mg N F Mg F F Mg Mg N F Mg F F Mg Mg N F Mg F F Mg Mg N F Mg F F Mg Mg N F Mg F F Mg Mg N F Mg F F Mg Mg N F Mg F F Mg Mg N F Mg F F Mg Mg N F Mg F F Mg Mg N F Mg F F Mg Mg N F Mg F F Mg Mg N F Mg F F Mg Mg N F Mg F F Mg Mg N F Mg F F Mg Mg N F Mg F F Mg Mg N F Mg F F Mg Mg N F Mg F F Mg Mg N F Mg F F Mg Mg N F Mg F F Mg Mg N F Mg F F Mg Mg N F Mg F F Mg Mg N F Mg F F Mg Mg N F Mg F F Mg Mg N F Mg F F Mg Mg N F Ni Y Sb Y Sb Ni Ni Y Sb Y Sb Ni Ni Y Sb Y Sb Ni Ni Y Sb Y Sb Ni Ni Y Sb Y Sb Ni Ni Y Sb Y Sb Ni Ni Y Sb Y Sb Ni Ni Y Sb Y Sb Ni Ni Y Sb Y Sb Ni Ni Y Sb Y Sb Ni Ni Y Sb Y Sb Ni Ni Y Sb Y Sb Ni Ni Y Sb Y Sb Ni Ni Y Sb Y Sb Ni", "substrate_atoms": 175, "positions_from_the_learned_potential_A": [[-2.09, 6.27, 7.33], [-2.1, 4.18, 7.26], [-4.19, 6.27, 7.26], [-4.18, 6.27, 9.36], [-2.1, 4.18, 9.36], [-2.09, 6.27, 9.38], [-4.18, 4.18, 9.39], [-2.09, 6.27, 11.47], [-2.09, 4.18, 11.48], [-4.18, 6.27, 11.47], [-4.18, 6.27, 13.57], [-2.09, 4.18, 13.57], [-2.09, 6.27, 13.57], [-4.18, 4.18, 13.57], [-2.09, 6.27, 15.66], [-2.09, 4.18, 15.66], [-4.18, 6.27, 15.66], [-4.18, 6.27, 17.75], [-2.09, 4.18, 17.75], [-2.09, 6.27, 17.75], [-4.18, 4.18, 17.75], [-2.09, 6.27, 19.84], [-2.09, 4.18, 19.84], [-4.18, 6.27, 19.84], [-4.19, 6.27, 21.93], [-2.09, 4.18, 21.93], [-2.1, 6.27, 21.93], [-4.18, 4.18, 21.97], [-2.14, 6.32, 24.0], [-2.08, 4.14, 24.03], [-4.22, 6.32, 24.09], [-4.11, 6.22, 26.36], [-2.11, 4.26, 26.04], [-2.03, 6.3, 26.05], [-4.18, 4.18, 25.82], [-2.09, 10.45, 7.33], [-2.1, 8.36, 7.26], [-4.19, 10.45, 7.26], [-4.18, 10.45, 9.36], [-2.1, 8.36, 9.36], [-2.09, 10.45, 9.38], [-4.18, 8.36, 9.39], [-2.09, 10.45, 11.47], [-2.09, 8.36, 11.48], [-4.18, 10.45, 11.47], [-4.18, 10.45, 13.57], [-2.09, 8.36, 13.57], [-2.09, 10.45, 13.57], [-4.18, 8.36, 13.57], [-2.09, 10.45, 15.66], [-2.09, 8.36, 15.66], [-4.18, 10.45, 15.66], [-4.18, 10.45, 17.75], [-2.09, 8.36, 17.75], [-2.09, 10.45, 17.75], [-4.18, 8.36, 17.75], [-2.09, 10.45, 19.84], [-2.09, 8.36, 19.84], [-4.18, 10.45, 19.84], [-4.18, 10.45, 21.93], [-2.09, 8.36, 21.91], [-2.08, 10.46, 21.93], [-4.18, 8.37, 21.93], [-2.03, 10.41, 24.0], [-2.09, 8.36, 24.0], [-4.21, 10.43, 24.0], [-4.17, 10.5, 26.01], [-2.08, 8.36, 26.17], [-2.14, 10.43, 26.05], [-4.2, 8.35, 26.36], [-6.28, 6.27, 7.33], [-6.28, 4.18, 7.26], [-0.0, 2.09, 7.26], [-0.0, 2.09, 9.36], [-6.28, 4.18, 9.36], [-6.28, 6.27, 9.38], [4.18, 8.36, 9.39], [-6.27, 6.27, 11.47], [-6.28, 4.18, 11.48], [-0.0, 2.09, 11.47], [0.0, 2.09, 13.57], [-6.27, 4.18, 13.57], [-6.27, 6.27, 13.57], [0.0, 0.0, 13.57], [-6.27, 6.27, 15.66], [-6.27, 4.18, 15.66], [0.0, 2.09, 15.66], [0.0, 2.09, 17.75], [-6.27, 4.18, 17.75], [-6.27, 6.27, 17.75], [0.0, 0.0, 17.75], [-6.27, 6.27, 19.84], [-6.27, 4.18, 19.84], [0.0, 2.09, 19.84], [0.0, 2.09, 21.95], [-6.27, 4.19, 21.94], [-6.28, 6.28, 21.95], [0.0, 0.0, 21.97], [-6.25, 6.28, 24.06], [-6.29, 4.23, 24.03], [0.0, 2.09, 24.15], [0.01, 2.09, 26.24], [-6.25, 4.11, 26.04], [-6.27, 6.16, 26.47], [-0.02, 0.03, 25.97], [2.09, 6.27, 7.33], [2.08, 4.18, 7.26], [-0.0, 6.27, 7.26], [-0.0, 6.27, 9.36], [2.09, 4.18, 9.36], [2.09, 6.27, 9.38], [-0.0, 4.18, 9.39], [2.09, 6.27, 11.47], [2.09, 4.18, 11.48], [-0.0, 6.27, 11.47], [0.0, 6.27, 13.57], [2.09, 4.18, 13.57], [2.09, 6.27, 13.57], [0.0, 4.18, 13.57], [2.09, 6.27, 15.66], [2.09, 4.18, 15.66], [0.0, 6.27, 15.66], [0.0, 6.27, 17.75], [2.09, 4.18, 17.75], [2.09, 6.27, 17.75], [0.0, 4.18, 17.75], [2.09, 6.27, 19.84], [2.09, 4.18, 19.84], [0.0, 6.27, 19.84], [-0.0, 6.27, 21.92], [-6.27, 8.36, 21.93], [2.09, 6.27, 21.94], [0.0, 4.18, 21.97], [2.09, 6.27, 24.01], [-6.25, 8.31, 24.14], [0.04, 6.3, 24.0], [-0.0, 6.23, 26.01], [-6.29, 8.32, 26.31], [2.1, 6.27, 26.07], [0.03, 4.16, 25.97], [-2.09, 2.09, 7.33], [2.08, 8.36, 7.26], [-0.0, 10.45, 7.26], [-0.0, 10.45, 9.36], [2.09, 8.36, 9.36], [-2.09, 2.09, 9.38], [-0.0, 8.36, 9.39], [-2.09, 2.09, 11.47], [2.09, 8.36, 11.48], [-0.0, 10.45, 11.47], [-0.0, 10.45, 13.57], [2.09, 8.36, 13.57], [-2.09, 2.09, 13.57], [0.0, 8.36, 13.57], [-2.09, 2.09, 15.66], [2.09, 8.36, 15.66], [-0.0, 10.45, 15.66], [-0.0, 10.45, 17.75], [2.09, 8.36, 17.75], [-2.09, 2.09, 17.75], [0.0, 8.36, 17.75], [-2.09, 2.09, 19.84], [2.09, 8.36, 19.84], [-0.0, 10.45, 19.84], [-4.17, 2.09, 21.93], [2.09, 8.37, 21.93], [-2.08, 2.08, 21.95], [0.01, 8.36, 21.93], [-2.11, 2.08, 24.06], [2.07, 8.41, 24.14], [0.05, 10.41, 24.08], [-4.24, 2.15, 26.37], [2.12, 8.41, 26.31], [-2.08, 2.21, 26.47], [0.04, 8.38, 26.38], [-3.11, 11.51, 48.74], [0.08, 7.43, 47.76], [3.17, 8.37, 47.85], [-4.2, 9.32, 47.77], [1.06, 4.2, 47.85], [-2.07, 8.37, 46.25], [2.11, 6.28, 46.25], [-1.03, 10.47, 44.72], [-4.16, 9.4, 44.71], [3.17, 8.36, 44.72], [0.03, 7.34, 44.71], [-3.11, 11.5, 43.17], [-5.2, 7.32, 43.17], [0.02, 7.32, 41.62], [3.16, 8.37, 41.62], [-4.16, 9.41, 41.62], [-1.02, 10.46, 41.62], [-2.07, 8.37, 40.07], [2.11, 6.28, 40.07], [1.07, 4.19, 38.52], [-4.16, 9.41, 38.52], [3.16, 8.37, 38.52], [0.02, 7.32, 38.52], [-3.11, 11.5, 36.97], [-5.2, 7.32, 36.97], [0.02, 7.32, 35.43], [3.16, 8.37, 35.43], [-4.16, 9.41, 35.43], [-1.02, 10.46, 35.43], [-2.07, 8.37, 33.88], [2.11, 6.28, 33.88], [1.03, 4.19, 32.36], [-4.15, 9.42, 32.34], [-3.14, 6.26, 32.36], [0.0, 7.32, 32.34], [-3.06, 11.58, 30.73], [-5.22, 7.36, 30.81], [-0.07, 7.38, 29.29], [3.19, 8.21, 29.3], [-4.08, 9.36, 29.29], [1.02, 4.36, 29.3], [2.1, 6.29, 27.96], [-1.02, 5.24, 48.74], [-6.2, 5.34, 47.76], [-3.1, 6.28, 47.85], [-2.11, 3.05, 47.77], [-1.03, 10.47, 47.85], [0.02, 2.1, 46.25], [-4.16, 4.19, 46.25], [1.06, 4.19, 44.72], [-2.07, 3.13, 44.71], [-3.1, 6.27, 44.72], [-6.24, 5.25, 44.71], [-1.02, 5.23, 43.17], [1.07, 9.41, 43.17], [-6.25, 5.23, 41.62], [-3.11, 6.28, 41.62], [-2.07, 3.14, 41.62], [1.07, 4.19, 41.62], [0.02, 2.1, 40.07], [-4.16, 4.19, 40.07], [-1.02, 10.46, 38.52], [-2.07, 3.14, 38.52], [-3.11, 6.28, 38.52], [-6.25, 5.23, 38.52], [-1.02, 5.23, 36.97], [1.07, 9.41, 36.97], [-6.25, 5.23, 35.43], [-3.11, 6.28, 35.43], [-2.07, 3.14, 35.43], [1.07, 4.19, 35.43], [0.02, 2.1, 33.88], [-4.16, 4.19, 33.88], [-1.01, 10.48, 32.36], [-2.06, 3.13, 32.26], [3.19, 8.37, 32.36], [-6.27, 5.25, 32.26], [-1.07, 5.17, 30.75], [1.09, 9.37, 30.81], [-6.35, 5.62, 28.95], [-3.14, 6.32, 29.3], [-1.99, 2.76, 28.95], [-1.01, 10.43, 29.31], [-4.17, 4.19, 28.52]], "relaxed_positions_A": [[-2.09, 6.27, 7.33], [-2.1, 4.18, 7.26], [-4.19, 6.27, 7.26], [-4.18, 6.27, 9.36], [-2.1, 4.18, 9.36], [-2.09, 6.27, 9.38], [-4.18, 4.18, 9.39], [-2.09, 6.27, 11.47], [-2.09, 4.18, 11.48], [-4.18, 6.27, 11.47], [-4.18, 6.27, 13.57], [-2.09, 4.18, 13.57], [-2.09, 6.27, 13.57], [-4.18, 4.18, 13.57], [-2.09, 6.27, 15.66], [-2.09, 4.18, 15.66], [-4.18, 6.27, 15.66], [-4.18, 6.27, 17.75], [-2.09, 4.18, 17.75], [-2.09, 6.27, 17.75], [-4.18, 4.18, 17.75], [-2.09, 6.27, 19.84], [-2.09, 4.18, 19.84], [-4.18, 6.27, 19.84], [-4.19, 6.27, 21.94], [-2.09, 4.17, 21.94], [-2.1, 6.27, 21.93], [-4.18, 4.18, 21.94], [-2.15, 6.32, 24.0], [-2.12, 4.14, 24.01], [-4.21, 6.3, 24.05], [-4.11, 6.25, 26.42], [-2.1, 4.25, 26.01], [-2.05, 6.29, 26.04], [-4.18, 4.18, 26.12], [-2.09, 10.45, 7.33], [-2.1, 8.36, 7.26], [-4.19, 10.45, 7.26], [-4.18, 10.45, 9.36], [-2.1, 8.36, 9.36], [-2.09, 10.45, 9.38], [-4.18, 8.36, 9.39], [-2.09, 10.45, 11.47], [-2.09, 8.36, 11.48], [-4.18, 10.45, 11.47], [-4.18, 10.45, 13.57], [-2.09, 8.36, 13.57], [-2.09, 10.45, 13.57], [-4.18, 8.36, 13.57], [-2.09, 10.45, 15.66], [-2.09, 8.36, 15.66], [-4.18, 10.45, 15.66], [-4.18, 10.45, 17.75], [-2.09, 8.36, 17.75], [-2.09, 10.45, 17.75], [-4.18, 8.36, 17.75], [-2.09, 10.45, 19.84], [-2.09, 8.36, 19.84], [-4.18, 10.45, 19.84], [-4.18, 10.45, 21.93], [-2.09, 8.36, 21.91], [-2.08, 10.46, 21.93], [-4.18, 8.36, 21.92], [-2.03, 10.41, 24.0], [-2.09, 8.36, 23.99], [-4.22, 10.43, 23.99], [-4.17, 10.5, 26.03], [-2.1, 8.36, 26.16], [-2.14, 10.43, 26.04], [-4.2, 8.37, 26.38], [-6.28, 6.27, 7.33], [-6.28, 4.18, 7.26], [-0.0, 2.09, 7.26], [-0.0, 2.09, 9.36], [-6.28, 4.18, 9.36], [-6.28, 6.27, 9.38], [4.18, 8.36, 9.39], [-6.27, 6.27, 11.47], [-6.28, 4.18, 11.48], [-0.0, 2.09, 11.47], [0.0, 2.09, 13.57], [-6.27, 4.18, 13.57], [-6.27, 6.27, 13.57], [0.0, 0.0, 13.57], [-6.27, 6.27, 15.66], [-6.27, 4.18, 15.66], [0.0, 2.09, 15.66], [0.0, 2.09, 17.75], [-6.27, 4.18, 17.75], [-6.27, 6.27, 17.75], [0.0, 0.0, 17.75], [-6.27, 6.27, 19.84], [-6.27, 4.18, 19.84], [0.0, 2.09, 19.84], [0.0, 2.09, 21.97], [-6.27, 4.19, 21.94], [-6.28, 6.28, 21.96], [-0.0, -0.0, 21.96], [-6.23, 6.29, 24.09], [-6.25, 4.21, 24.02], [-0.01, 2.08, 24.13], [0.02, 2.08, 26.24], [-6.26, 4.11, 26.03], [-6.25, 6.17, 26.37], [-0.02, 0.02, 25.99], [2.09, 6.27, 7.33], [2.08, 4.18, 7.26], [-0.0, 6.27, 7.26], [-0.0, 6.27, 9.36], [2.09, 4.18, 9.36], [2.09, 6.27, 9.38], [-0.0, 4.18, 9.39], [2.09, 6.27, 11.47], [2.09, 4.18, 11.48], [-0.0, 6.27, 11.47], [0.0, 6.27, 13.57], [2.09, 4.18, 13.57], [2.09, 6.27, 13.57], [0.0, 4.18, 13.57], [2.09, 6.27, 15.66], [2.09, 4.18, 15.66], [0.0, 6.27, 15.66], [0.0, 6.27, 17.75], [2.09, 4.18, 17.75], [2.09, 6.27, 17.75], [0.0, 4.18, 17.75], [2.09, 6.27, 19.84], [2.09, 4.18, 19.84], [0.0, 6.27, 19.84], [-0.0, 6.27, 21.93], [-6.27, 8.36, 21.96], [2.09, 6.27, 21.94], [0.0, 4.18, 21.96], [2.09, 6.27, 24.02], [-6.24, 8.32, 24.11], [0.03, 6.3, 24.0], [-0.01, 6.21, 26.04], [-6.3, 8.32, 26.34], [2.09, 6.27, 26.08], [0.01, 4.15, 25.97], [-2.09, 2.09, 7.33], [2.08, 8.36, 7.26], [-0.0, 10.45, 7.26], [-0.0, 10.45, 9.36], [2.09, 8.36, 9.36], [-2.09, 2.09, 9.38], [-0.0, 8.36, 9.39], [-2.09, 2.09, 11.47], [2.09, 8.36, 11.48], [-0.0, 10.45, 11.47], [0.0, 10.45, 13.57], [2.09, 8.36, 13.57], [-2.09, 2.09, 13.57], [0.0, 8.36, 13.57], [-2.09, 2.09, 15.66], [2.09, 8.36, 15.66], [0.0, 10.45, 15.66], [0.0, 10.45, 17.75], [2.09, 8.36, 17.75], [-2.09, 2.09, 17.75], [0.0, 8.36, 17.75], [-2.09, 2.09, 19.84], [2.09, 8.36, 19.84], [0.0, 10.45, 19.84], [-4.17, 2.09, 21.94], [2.09, 8.36, 21.95], [-2.08, 2.08, 21.96], [0.0, 8.36, 21.93], [-2.12, 2.07, 24.09], [2.05, 8.41, 24.13], [0.04, 10.43, 24.07], [-4.27, 2.12, 26.44], [2.12, 8.4, 26.35], [-2.1, 2.2, 26.42], [0.01, 8.36, 26.48], [-3.18, 11.55, 48.77], [0.01, 7.47, 47.8], [3.11, 8.41, 47.88], [-4.26, 9.37, 47.8], [1.0, 4.24, 47.89], [-2.13, 8.42, 46.28], [2.05, 6.33, 46.28], [-1.09, 10.51, 44.75], [-4.22, 9.45, 44.74], [3.11, 8.41, 44.75], [-0.03, 7.38, 44.74], [-3.18, 11.55, 43.2], [-5.27, 7.37, 43.2], [-0.04, 7.37, 41.66], [3.09, 8.41, 41.66], [-4.22, 9.46, 41.66], [-1.09, 10.5, 41.66], [-2.13, 8.41, 40.11], [2.05, 6.32, 40.11], [1.0, 4.23, 38.56], [-4.22, 9.46, 38.56], [3.09, 8.41, 38.56], [-0.04, 7.37, 38.56], [-3.18, 11.55, 37.01], [-5.27, 7.37, 37.01], [-0.04, 7.37, 35.46], [3.09, 8.41, 35.46], [-4.22, 9.46, 35.46], [-1.09, 10.5, 35.46], [-2.13, 8.41, 33.91], [2.05, 6.32, 33.91], [0.96, 4.23, 32.38], [-4.22, 9.47, 32.39], [-3.19, 6.32, 32.38], [-0.05, 7.37, 32.36], [-3.15, 11.58, 30.81], [-5.31, 7.4, 30.86], [-0.12, 7.44, 29.31], [3.16, 8.22, 29.31], [-4.14, 9.38, 29.35], [0.97, 4.33, 29.29], [2.07, 6.27, 27.98], [-1.08, 5.28, 48.77], [-6.26, 5.38, 47.8], [-3.16, 6.32, 47.88], [-2.17, 3.1, 47.8], [-1.09, 10.51, 47.89], [-0.04, 2.14, 46.28], [-4.22, 4.24, 46.28], [1.0, 4.24, 44.75], [-2.13, 3.17, 44.74], [-3.17, 6.32, 44.75], [-6.3, 5.29, 44.74], [-1.09, 5.28, 43.2], [1.0, 9.46, 43.2], [-6.31, 5.28, 41.66], [-3.18, 6.32, 41.66], [-2.13, 3.19, 41.66], [1.0, 4.23, 41.66], [-0.04, 2.14, 40.11], [-4.22, 4.23, 40.11], [-1.09, 10.5, 38.56], [-2.13, 3.19, 38.56], [-3.18, 6.32, 38.56], [-6.31, 5.28, 38.56], [-1.09, 5.28, 37.01], [1.0, 9.46, 37.01], [-6.31, 5.28, 35.46], [-3.18, 6.32, 35.46], [-2.13, 3.19, 35.46], [1.0, 4.23, 35.46], [-0.04, 2.14, 33.91], [-4.22, 4.23, 33.91], [-1.08, 10.51, 32.38], [-2.13, 3.16, 32.31], [3.12, 8.42, 32.39], [-6.32, 5.29, 32.3], [-1.16, 5.21, 30.74], [1.04, 9.44, 30.83], [-6.29, 5.53, 29.07], [-3.25, 6.35, 29.31], [-1.88, 2.74, 28.9], [-1.01, 10.62, 29.31], [-3.59, 4.02, 30.33]], "largest_force_eV_per_A": 0.03}, "notes_on_the_results": {"warnings": ["In the slab of YNiSb, the elements' potentials have shifted from the bulk's by amounts that differ by 0.57 eV, and their mean places its edges.", "YNiSb's bare levels, and so the dipole, are those of its partly filled plane, and may be far from a real surface's. So may the line-up, where the crystals hardly bond.", "The joined cell has rearranged, moving an atom of Ni in YNiSb by 2.7 Å, and another search could end elsewhere."]}, "run_times": ["structure search with the learned potential PET-MAD and D3 (259 atoms): 573 s on 16 vCPUs (AMD EPYC).", "r²SCAN+rVV10 potentials and edges of a bulk crystal in our DFT code, 2 runs (3 to 7 atoms): 7 to 17 s each on 16 vCPUs (Intel Xeon).", "HSE06 band edges of a bulk crystal in our DFT code, 2 runs (3 to 7 atoms): 4 to 7 s each on 16 vCPUs (AMD EPYC, Intel Xeon).", "r²SCAN+rVV10 relaxation of a slab in our DFT code, 5 runs (84 to 259 atoms): 66 to 2,029 s each on 16 vCPUs (AMD EPYC, Intel Xeon).", "r²SCAN+rVV10 single point of a slab in our DFT code, 5 runs (84 to 259 atoms): 46 to 256 s each on 16 vCPUs (Intel Xeon)."]}